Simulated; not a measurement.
{"series": "The size of P on a site of Ga in crystals with a gap, at the charge 0", "what_changes": "the host", "about": "These values are gathered from the members' own records, and the series may have further members that aren't given here. A pair of members is compared in the methods that have both. The methods disagree on it if two put it in opposite orders, each by more than any stated margin, and it's otherwise too close to tell if one is within that margin. Signs are counted likewise. A percentage is null where the mean size is within the margin. Agreement between methods doesn't show that they're right.", "quantities": [{"quantity": "the relaxation volume, in Å³", "methods_and_checks": ["Plane-wave PAW DFT, from supercells' stresses, with each method on its own lattice. Against measurements, and as a share of their mean size, HSE06 missed the volumes of 12 dopants in Si, Ge, GaAs and diamond by 20% on average, the pressure shifts of 16 levels in Si, Ge, GaAs and InP by 19%, and the traceless dipoles of 6 defects in Si and diamond by 26%, with every clear sign right. Most of those levels' shifts are largely the band's own. No other host was checked, and so no oxide or nitride."], "members": [{"member": "zinc-blende GaAs", "note": "The search met a lower arrangement of the same atoms, as another defect or with the host rebuilt, so this one is only metastable.", "HSE06": -1.0, "DD-r²SCAN": 0.0, "r²SCAN": 0.2}, {"member": "zinc-blende GaP", "HSE06": -1.6, "DD-r²SCAN": -0.8, "r²SCAN": -0.6}], "agreement": {"margin": 0.7, "all methods": {"on_each_member's_sign": {"agree": 0, "disagree": 0, "too_close_to_tell": 2}, "on_each_pair's_order": {"agree": 0, "disagree": 0, "too_close_to_tell": 1}}, "DD-r²SCAN against HSE06": {"on_each_member's_sign": {"agree": 1, "disagree": 0, "too_close_to_tell": 1}, "on_each_pair's_order": {"agree": 0, "disagree": 0, "too_close_to_tell": 1}, "mean_difference": 0.9, "mean_absolute_difference_as_percent_of_the_mean_size": 69.2, "mean_absolute_difference_in_changes_between_members_as_percent_of_their_mean_size": null}, "r²SCAN against HSE06": {"on_each_member's_sign": {"agree": 0, "disagree": 0, "too_close_to_tell": 2}, "on_each_pair's_order": {"agree": 0, "disagree": 0, "too_close_to_tell": 1}, "mean_difference": 1.1, "mean_absolute_difference_as_percent_of_the_mean_size": 84.6, "mean_absolute_difference_in_changes_between_members_as_percent_of_their_mean_size": null}}}]}